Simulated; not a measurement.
{"material": "amorphous Ge₂₁Si₅Te₇₄", "family": "chalcogenide glasses", "design": {"Ge": 21, "As": 0, "Sb": 0, "Si": 5, "Ga": 0, "chalcogens": {"Te": 100}}, "nominal_atomic_percent": {"Ge": 21, "Si": 5, "Te": 74.0}, "method": "One small cell of this glass, which a learned potential quenched from the melt. r²SCAN-D3 in the DFT code relaxed the atoms without spin, in a cell whose volume the potential had set, and HSE06 was run on the result. A gap lies between a cell's highest filled and lowest empty levels at Γ. The gap without tail states leaves about four orbitals per hundred atoms out of each band. The formation energy is from the elements' crystals, with no correction. The quench is many orders of magnitude faster than any real melt's, and the glass has no hydrogen or pores, so a deposited film may be denser or lighter. This composition may crystallise or unmix when it is really melted. In tests r²SCAN-D3 lowered the potential's resting cells by 20 to 75 meV/atom, so the potential's structures are approximate.", "check_against_measurements": "None of these values has been checked against measurements.", "atoms_in_the_cell": {"Ge": 17, "Si": 4, "Te": 60}, "shows_crystalline_order": false, "formation_energy_ev_per_atom": 0.058, "r2scan_gap_ev": 0.642, "r2scan_gap_without_tail_states_ev": 0.925, "hse06_gap_ev": 0.981, "hse06_gap_without_tail_states_ev": 1.275, "relaxation": {"converged": true, "steps": 19, "energy_change_ev": -2.585, "largest_force_left_ev_per_angstrom": 0.033}, "structure_from_the_learned_potential": {"cubic_cell_side_angstrom": 14.232, "positions_angstrom": {"Ge": [[3.393, 0.005, 2.742], [1.52, 10.697, 11.202], [12.481, 6.027, 4.705], [1.626, 2.354, 5.174], [6.747, 10.592, 1.925], [2.879, 8.976, 8.194], [0.643, 9.266, 5.231], [11.607, 9.62, 4.126], [0.151, 12.205, 3.011], [4.85, 4.97, 1.984], [2.99, 3.568, 10.36], [8.846, 9.767, 8.376], [0.349, 13.913, 13.239], [1.296, 4.019, 13.997], [11.732, 1.96, 5.221], [13.838, 2.224, 9.012], [5.637, 1.982, 4.549]], "Si": [[10.1, 4.519, 11.656], [10.106, 11.081, 11.193], [7.807, 3.847, 13.813], [3.259, 11.496, 0.268]], "Te": [[7.71, 13.611, 9.313], [9.386, 13.234, 12.331], [9.73, 0.302, 5.569], [8.105, 9.614, 10.986], [7.47, 4.762, 1.88], [6.921, 12.543, 3.729], [4.006, 11.463, 10.713], [1.773, 1.235, 10.169], [6.273, 1.959, 13.236], [12.177, 2.045, 2.682], [4.881, 7.867, 9.454], [3.986, 7.387, 1.44], [3.354, 3.028, 1.056], [8.797, 7.076, 4.691], [13.798, 2.224, 13.13], [8.951, 9.804, 5.094], [0.659, 11.697, 6.203], [2.943, 13.899, 13.741], [13.968, 12.669, 10.926], [7.032, 11.723, 7.459], [0.579, 5.297, 3.705], [3.163, 11.51, 2.814], [11.699, 1.183, 10.141], [9.571, 12.771, 0.841], [10.844, 6.808, 2.787], [3.655, 0.434, 5.514], [12.71, 8.202, 6.319], [14.201, 9.357, 2.699], [8.068, 5.682, 8.291], [5.624, 11.003, 13.797], [13.931, 4.833, 8.915], [5.779, 8.486, 3.195], [3.256, 11.588, 7.964], [9.832, 3.18, 9.516], [13.857, 1.039, 6.62], [2.384, 5.426, 12.097], [6.255, 0.567, 2.232], [0.627, 1.009, 2.964], [10.273, 7.277, 8.579], [1.59, 9.795, 13.659], [13.033, 12.681, 0.71], [9.221, 10.061, 1.154], [5.323, 3.879, 7.549], [5.125, 0.324, 9.705], [2.786, 7.956, 5.793], [14.006, 5.715, 1.102], [0.728, 8.714, 9.654], [6.378, 7.691, 7.148], [12.18, 5.951, 11.62], [5.685, 3.031, 10.464], [11.118, 7.747, 13.478], [10.22, 3.051, 13.709], [12.143, 10.047, 12.298], [7.929, 5.724, 12.128], [2.424, 4.578, 7.989], [11.162, 4.301, 6.167], [7.647, 2.125, 6.27], [10.9, 11.435, 8.836], [4.537, 4.458, 4.564], [12.264, 12.226, 4.89]]}}, "structure_relaxed_by_dft": {"cubic_cell_side_angstrom": 14.232, "positions_angstrom": {"Ge": [[3.45, 0.288, 2.642], [1.597, 10.804, 11.216], [12.396, 6.115, 4.274], [1.618, 2.745, 4.906], [6.683, 10.603, 2.135], [2.583, 8.361, 8.43], [0.403, 9.207, 5.415], [11.423, 9.895, 4.081], [0.218, 12.477, 3.36], [5.002, 5.07, 1.518], [3.042, 3.404, 10.093], [8.919, 9.929, 9.386], [0.404, 13.974, 13.362], [1.186, 4.011, 13.773], [11.743, 2.147, 5.038], [13.907, 2.018, 8.785], [5.719, 2.084, 4.53]], "Si": [[10.351, 4.331, 11.409], [10.51, 10.973, 12.106], [7.804, 3.842, 13.371], [3.266, 11.753, 0.392]], "Te": [[7.713, 13.537, 9.795], [10.26, 13.378, 12.874], [9.737, 0.403, 4.997], [8.184, 9.958, 11.902], [7.611, 4.952, 1.374], [6.935, 12.372, 4.063], [4.079, 11.287, 10.357], [1.84, 1.075, 10.111], [6.134, 2.076, 12.952], [12.303, 2.322, 2.515], [4.479, 7.227, 9.794], [3.943, 7.482, 1.437], [2.965, 3.354, 1.343], [8.918, 6.943, 4.493], [13.641, 2.187, 13.055], [8.57, 9.617, 5.212], [0.417, 11.516, 6.64], [3.028, 14.013, 13.553], [14.014, 12.683, 11.09], [7.674, 11.638, 7.787], [0.585, 5.682, 3.273], [2.975, 11.874, 2.906], [11.648, 0.849, 9.613], [9.684, 12.794, 1.311], [10.781, 6.879, 2.385], [3.539, 0.757, 5.398], [12.317, 8.149, 6.066], [14.223, 9.7, 2.906], [7.82, 5.937, 7.677], [5.725, 11.685, 14.17], [13.882, 4.577, 8.744], [5.422, 8.687, 3.404], [3.634, 10.67, 7.725], [10.039, 3.022, 9.274], [14.01, 1.108, 6.24], [2.493, 5.257, 11.847], [6.201, 0.444, 2.408], [0.708, 1.408, 2.588], [9.894, 7.614, 8.745], [1.971, 9.844, 13.595], [13.383, 12.55, 0.831], [9.124, 10.11, 1.276], [5.39, 3.88, 7.285], [5.021, 0.103, 9.682], [2.172, 7.376, 6.026], [13.989, 5.98, 0.63], [0.514, 8.795, 9.943], [6.097, 8.059, 7.639], [12.387, 5.863, 11.387], [5.73, 2.908, 10.052], [10.638, 7.374, 13.037], [10.21, 3.019, 13.545], [12.164, 9.629, 13.546], [8.115, 5.552, 11.494], [2.515, 4.307, 7.682], [10.999, 4.486, 5.857], [7.627, 1.675, 6.323], [11.241, 11.102, 9.697], [4.926, 4.581, 4.145], [12.022, 12.04, 5.74]]}}, "run_times": ["a learned potential's quench at 0.5 K/ps in LAMMPS, 4 melts to a run, 4 runs (400 atoms): 5,563 to 5,951 s each on 4 vCPUs (AMD EPYC).", "a learned potential's quench of 6 small cells in LAMMPS (81 atoms): 162 s on 4 vCPUs (AMD EPYC).", "r²SCAN-D3 relaxation, 6 runs (80 to 81 atoms): 363 to 469 s each on 16 vCPUs (Intel Xeon).", "r²SCAN-D3 single point, 6 runs (80 to 81 atoms): 15 to 30 s each on 16 vCPUs (Intel Xeon).", "HSE06 single point, 6 runs (80 to 81 atoms): 40 to 90 s each on 16 vCPUs (Intel Xeon)."]}